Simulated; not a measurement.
{"formula": "Y2GeWO8", "space_group": "I-4", "property": "band gap", "method": {"name": "HSE06, without phonons or spin–orbit coupling, but for the values that name the coupling", "program": "dft"}, "notes": ["HSE06's band edges were sought on its k-mesh, at points where the ground state's bands lie at or near their edges, and where its own levels pointed to a narrower gap. So a place that symmetry doesn't fix is usually taken from those bands, and is only rough.", "The change that spin–orbit coupling makes to the gap is from HSE06 made self-consistent with it.", "Coordinates of k are in the reciprocal axes of the conventional cell."], "structure": {"cell": {"a": 5.099, "c": 11.02}, "sites": [["Y", "2a", 0, 0, 0], ["Y", "2c", 0, 0.5, 0.25], ["Ge", "2b", 0, 0, 0.5], ["W", "2d", 0, 0.5, 0.75], ["O", "8g", 0.1576, 0.2408, 0.8326], ["O", "8g", 0.17, 0.7608, 0.4126]], "relaxed_in": "r²SCAN", "starting_structure": "a guess, made by putting other elements into another crystal's structure, and relaxing or resizing it with learned potentials"}, "values": {"band_gap_eV": 4.59, "gap_type": "indirect", "valence_top_at": "near k = (0.08, 0.51, 0.03)", "conduction_bottom_at": "zone-boundary point k = (0.5, 0.5, 0)", "least_direct_gap_eV": 4.83, "least_direct_gap_at": "near k = (0.38, 0.53, 0)", "band_gap_with_spin_orbit_eV": 4.57, "least_direct_gap_with_spin_orbit_eV": 4.8}, "ground_state": {"method": "r²SCAN", "program": "dft", "energy_above_hull_meV_per_atom": 0, "band_gap_eV": 3.48, "band_gap_with_spin_orbit_eV": 3.46, "magnetic_order": "none"}, "notes_on_the_results": {"on_the_method": {"known_error": "In our tests on 35 oxides of early transition metals to which it gave over 4 eV, HSE06's gap was always wider than the measured one, mostly an edge of absorption, by 1.0 eV on average."}}, "run_times": {"this_property": ["HSE06 single point with band energies, 2 runs (12 atoms, 32 k-points): 19 s (bands at 4 k-points) and 20 s (bands at 2 k-points) on 16 vCPUs (AMD EPYC).", "HSE06+SOC single point with band energies (12 atoms, 32 k-points, bands at 2 k-points): 2.1 min on 16 vCPUs (AMD EPYC).", "Together these used 44 vCPU-minutes."]}}